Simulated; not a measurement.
{"formula": "Sr4IrCl3", "space_group": "P2/c", "property": "orbital make-up of the electronic states", "method": {"name": "r²SCAN+rVV10, with Löwdin's projections of the states", "program": "our DFT code", "known_error": "In our tests on 61 crystals, our DFT code and VASP agreed within 0.05 eV on a centre and 1 point on a share nine times in ten, but another choice of orbitals often changes a share by 10 to 60% of itself, and typically moves a centre by 0.1 eV, or by 0.3 for an early metal's d and 0.7 for a metal's p."}, "notes": ["Our DFT code projects the states on free atoms' orbitals, made orthogonal by Löwdin's method, and our own script averages over energy, so counts and shares are approximate.", "A shell's centre is the mean energy of the middle 80% of its filled states, over all its element's atoms, and its marks are the means around their 10% and 90% points. Its count includes its share of the bonds, so a formally empty shell has one too.", "Energies are from the Fermi level, and states are counted down to −12 eV, or −17 for Cl 3p. A shell may have gaps between its marks, so its centre is a mean and needn't be a level. Weight in a distant band can pull a mark far out, and the centre too.", "Densities of states are of both spins, and are converged to about 5%, except beside narrow peaks and in dips. Those at the Fermi level are averaged over about 0.1 eV, so beside a steep edge they take in its tail.", "The rest of the states lies in shells that aren't named, such as most elements' outer s, or in no orbital, as between the atoms. Most metals' empty p shells aren't projected on, so their neighbours' counts and shares take in part of that weight.", "The empty d shell of Sr is projected on for the shares, and not for the counts.", "The d shell of Sr is wide enough to take in part of the neighbours' states, so its weight at the Fermi level can be too high.", "These states are calculated without spin–orbit coupling, which would split Ir 5d.", "The remaining notes are on the crystal's structure and ground state.", "Without a U, r²SCAN+rVV10 can turn an insulating oxide or halide with moments into a metal."], "caution": "The crystal's structure or ground state is in some doubt; see the notes after the results.", "structure": {"cell": {"a": 7.445, "b": 9.111, "c": 7.451, "beta": 107.92}, "sites": [["Sr", "4g", 0.2324, 0.101, 0.4942], ["Sr", "4g", 0.2295, 0.3486, 0.9678], ["Ir", "2e", 0, 0.876, 0.25], ["Cl", "2e", 0, 0.3964, 0.25], ["Cl", "2f", 0.5, 0.1642, 0.25], ["Cl", "2f", 0.5, 0.5685, 0.25]], "relaxed_in": "r²SCAN+rVV10", "starting_structure": "a guess, made by putting other elements into a known structure and scaling its cell"}, "values": {"filled_shells": {"Ir 5d": {"electrons_per_atom": 8.9, "centre_eV": -1.96, "lower_mark_eV": -2.3, "upper_mark_eV": -1.7}, "Cl 3p": {"electrons_per_atom": 5.8, "centre_eV": -6.68, "lower_mark_eV": -7.2, "upper_mark_eV": -6.1}}, "states_at_the_fermi_level_per_eV_per_atom": 0.12, "mean_states_per_eV_per_atom_in_ranges_from_the_fermi_level": {"−1.5 to 0 eV": 0.17, "−0.3 to 0 eV": 0.3, "0 to 0.3 eV": 0.28, "0 to 1.5 eV": 0.51}, "shares_at_the_fermi_level_percent": {"Sr 4d": 61, "Cl 3p": 5, "Ir 5d": 2, "the rest": 33}, "states_at_the_fermi_level_per_eV_per_atom_of_its_element": {"Sr 4d": 0.14, "Ir 5d": 0.019, "Cl 3p": 0.014}}, "ground_state": {"method": "r²SCAN+rVV10", "program": "our DFT code", "energy_above_hull_meV_per_atom": null, "magnetic_order": "antiferromagnetic"}, "notes_on_the_results": {"notes": ["Within 1.5 eV of the Fermi level the density of states, per eV and atom and averaged over about 0.1 eV, is highest (0.94) at the upper end of that range. Unaveraged, it is under 0.002, as in a gap or a very light band, from about −1.67 to −0.87 eV.", "The remaining notes are on the crystal's structure and ground state.", "The spin density's absolute value adds up to 1.13 μB per formula unit, and the moments within atomic spheres, without their signs, to 0.15. Before it's relaxed, this state lies 3.6 meV per atom below the one without spin, and 3.6 on a finer k-mesh. Another pattern of the spins is too close in energy to rank, so the pattern is in doubt, and with it the bands near the Fermi level. DFT often gives a metal weak moments that the real one lacks, so this one's may not be real.", "The ground state leaves out spin–orbit coupling, which would change its few states at the Fermi level.", "A further run with spin–orbit coupling ended with markedly other moments than the ground state's, which may or may not be the coupling's doing.", "The energy above the hull has no value, since the competing phases weren't searched for spins that no one atom holds, which could lower them too. The crystal's state without spin lies at least 98 meV per atom above the hull, by our list of measured and predicted phases in the same method, and perhaps much more."]}, "run_times": {"this_property": ["Our DFT code, r²SCAN+rVV10 single point with density of states, 4 runs (32 atoms, 80 k-points, 360-point k-mesh for the density of states, spin-polarised): 13 to 17 min each on 16 vCPUs (Intel Xeon), summing to 64 min.", "Of these, the runs added for the analysis of the shells (methods run: r²SCAN+rVV10) used 8.8 vCPU-hours.", "Of these, the runs added for the analysis of the Fermi level (methods run: r²SCAN+rVV10) used 8.2 vCPU-hours.", "A calculation may also rest on runs that weren't added for it."]}}